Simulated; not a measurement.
{"series": "Reactions with SiF2 in the gas: insertion, at a precursor's Cl", "what_changes": "the precursor, which may be a fragment of one or the product of its earlier exchanges, and may never have been made", "about": "These values are gathered from the members' own records, and the series may have further members that aren't given here. A pair of members is compared in the methods that have both. The methods disagree on it if two put it in opposite orders, each by more than any stated margin, and it's otherwise too close to tell if one is within that margin. Signs are counted likewise. A percentage is null where the mean size is within the margin. Agreement between methods doesn't show that they're right.", "quantities": [{"quantity": "the reaction's enthalpy at 298 K, in kJ/mol", "methods_and_checks": ["Single points in def2-TZVPD in PySCF, on ωB97X-D3(BJ) structures (or in a few cases ωB97X-V's) that the learned potential OrbMol-v2 proposed, with harmonic thermal terms. Each is one reaction of free molecules in the gas, which was listed by rule, and the pair may react faster in another way. Against measurements on small molecules, ωB97M-V missed three of our five marks. Its reaction enthalpies are off by 7 kJ/mol on average (8%) in 27 cases with no transition metal, which passed, and by 20 (24%) in 14 with one, which missed. Its 16 rates of abstraction are off threefold on average, which passed. Its 12 other rates are off twentyfold, and their changes between like cases by 106%, which missed. The worst are its only two of transition metals: Ti(NMe2)4 with NH3 is ten million times too slow, for no known reason, and Fe(CO)4 with H2, which changes spin, 20,000 times too fast. Its 20 activation energies are off by 7 kJ/mol (42%), which missed. In that order CCSD(T), which lacks that Ti case, is off by 6%, 16%, elevenfold, eightfold and 21%. Four more cases have no calculated rate. Nearly all the rates are of silanes and germanes, and none is of Mo, W, Ru, Rh or Ir, nor of an exchange between centres, a silylation, an addition to an oxo or a transfer of O."], "members": [{"member": "Al(CH3)2Cl + SiF2 → Al(SiClF2)(CH3)2", "note": "Its own record has doubts. ", "ωB97M-V": -50.3, "PW6B95-D3(BJ)": -65.8, "PBE0-D3(BJ)": -82.3, "r²SCAN-D4": -82.7}, {"member": "AlCl3 + SiF2 → Al(SiClF2)Cl2", "note": "Its own record has doubts.", "ωB97M-V": -64.2, "PW6B95-D3(BJ)": -80.3, "PBE0-D3(BJ)": -97.0, "r²SCAN-D4": -97.5}, {"member": "BCl3 + SiF2 → BCl2SiClF2", "note": "Its own record has doubts.", "ωB97M-V": -126.4, "PW6B95-D3(BJ)": -136.9, "PBE0-D3(BJ)": -151.1, "r²SCAN-D4": -159.3}, {"member": "Co(tmeda)Cl2 + SiF2 → Co(SiClF2)(tmeda)Cl (tmeda is tetramethylethylenediamine, C6H16N2) (Co(tmeda)Cl2 as a quartet) (Co(SiClF2)(tmeda)Cl as a quartet)", "note": "Its own record has doubts.", "ωB97M-V": -111.0, "PW6B95-D3(BJ)": -119.8, "PBE0-D3(BJ)": -134.7, "r²SCAN-D4": -146.9}, {"member": "CoCl2 + SiF2 → Co(SiClF2)Cl (CoCl2 as a quartet) (Co(SiClF2)Cl as a quartet)", "note": "Its own record has doubts.", "ωB97M-V": -78.2, "PW6B95-D3(BJ)": -88.8, "PBE0-D3(BJ)": -106.0, "r²SCAN-D4": -101.4}, {"member": "CrO2Cl2 + SiF2 → CrO2(SiClF2)Cl", "note": "Its own record has doubts.", "ωB97M-V": -182.1, "PW6B95-D3(BJ)": -173.7, "PBE0-D3(BJ)": -182.6, "r²SCAN-D4": -168.3}, {"member": "CuCl + SiF2 → Cu(SiClF2)", "note": "Its own record has doubts.", "ωB97M-V": -165.4, "PW6B95-D3(BJ)": -178.1, "PBE0-D3(BJ)": -190.6, "r²SCAN-D4": -207.1}, {"member": "GeCl4 + SiF2 → GeCl3SiClF2", "note": "Its own record has doubts.", "ωB97M-V": -162.1, "PW6B95-D3(BJ)": -173.8, "PBE0-D3(BJ)": -188.8, "r²SCAN-D4": -196.9}, {"member": "HfCl4 + SiF2 → Hf(SiClF2)Cl3", "note": "Its own record has doubts.", "ωB97M-V": -14.6, "PW6B95-D3(BJ)": -27.5, "PBE0-D3(BJ)": -37.8, "r²SCAN-D4": -39.6}, {"member": "InCl3 + SiF2 → In(SiClF2)Cl2", "note": "Its own record has doubts.", "ωB97M-V": -145.2, "PW6B95-D3(BJ)": -155.5, "PBE0-D3(BJ)": -170.2, "r²SCAN-D4": -177.1}, {"member": "IrCl(CO)3 + SiF2 → Ir(SiClF2)(CO)3", "note": "Its own record has doubts.", "ωB97M-V": -207.3, "PW6B95-D3(BJ)": -211.7, "PBE0-D3(BJ)": -226.2, "r²SCAN-D4": -232.0}, {"member": "IrCl3 + SiF2 → Ir(SiClF2)Cl2 (IrCl3 as a triplet) (Ir(SiClF2)Cl2 as a triplet)", "note": "Its own record has doubts.", "ωB97M-V": -311.5, "PW6B95-D3(BJ)": -312.5, "PBE0-D3(BJ)": -324.7, "r²SCAN-D4": -334.5}, {"member": "Mo((CH3)3CN)2Cl2 + SiF2 → Mo((CH3)3CN)2(SiClF2)Cl", "note": "Its own record has doubts.", "ωB97M-V": -148.1, "PW6B95-D3(BJ)": -153.4, "PBE0-D3(BJ)": -163.5, "r²SCAN-D4": -161.8}, {"member": "MoCl4 + SiF2 → Mo(SiClF2)Cl3 (MoCl4 as a triplet) (Mo(SiClF2)Cl3 as a triplet)", "note": "Its own record has doubts.", "ωB97M-V": -145.9, "PW6B95-D3(BJ)": -147.5, "PBE0-D3(BJ)": -163.0, "r²SCAN-D4": -165.6}, {"member": "MoCl5 + SiF2 → Mo(SiClF2)Cl4", "note": "Its own record has doubts.", "ωB97M-V": -184.1, "PW6B95-D3(BJ)": -184.8, "PBE0-D3(BJ)": -194.5, "r²SCAN-D4": -189.7}, {"member": "MoCp2Cl2 + SiF2 → Mo(SiClF2)Cp2Cl (Cp is cyclopentadienyl, C5H5)", "note": "Its own record has doubts.", "ωB97M-V": -247.8, "PW6B95-D3(BJ)": -255.7, "PBE0-D3(BJ)": -270.2, "r²SCAN-D4": -267.5}, {"member": "MoO2Cl2 + SiF2 → MoO2(SiClF2)Cl", "note": "Its own record has doubts.", "ωB97M-V": -100.0, "PW6B95-D3(BJ)": -104.2, "PBE0-D3(BJ)": -117.3, "r²SCAN-D4": -115.2}, {"member": "MoOCl3 + SiF2 → MoO(SiClF2)Cl2", "note": "Its own record has doubts.", "ωB97M-V": -158.5, "PW6B95-D3(BJ)": -161.1, "PBE0-D3(BJ)": -175.6, "r²SCAN-D4": -175.9}, {"member": "MoOCl4 + SiF2 → MoO(SiClF2)Cl3", "note": "Its own record has doubts.", "ωB97M-V": -197.2, "PW6B95-D3(BJ)": -193.1, "PBE0-D3(BJ)": -204.5, "r²SCAN-D4": -195.7}, {"member": "Nb(CH3)3Cl2 + SiF2 → Nb(SiClF2)(CH3)3Cl", "note": "Its own record has doubts.", "ωB97M-V": -88.7, "PW6B95-D3(BJ)": -95.3, "PBE0-D3(BJ)": -108.8, "r²SCAN-D4": -106.4}, {"member": "NbCl5 + SiF2 → Nb(SiClF2)Cl4", "note": "Its own record has doubts.", "ωB97M-V": -131.3, "PW6B95-D3(BJ)": -134.6, "PBE0-D3(BJ)": -147.3, "r²SCAN-D4": -143.8}, {"member": "Ni(tmeda)Cl2 + SiF2 → Ni(SiClF2)(tmeda)Cl (tmeda is tetramethylethylenediamine, C6H16N2) (Ni(tmeda)Cl2 as a triplet)", "note": "Its own record has doubts.", "ωB97M-V": -121.3, "PW6B95-D3(BJ)": -134.5, "PBE0-D3(BJ)": -139.4, "r²SCAN-D4": -178.4}, {"member": "NiCl2 + SiF2 → Ni(SiClF2)Cl (NiCl2 as a triplet)", "note": "Its own record has doubts.", "ωB97M-V": -109.6, "PW6B95-D3(BJ)": -119.9, "PBE0-D3(BJ)": -124.2, "r²SCAN-D4": -158.7}, {"member": "PtCl2(CO)2 + SiF2 → Pt(SiClF2)Cl(CO)2", "note": "Its own record has doubts.", "ωB97M-V": -261.6, "PW6B95-D3(BJ)": -260.6, "PBE0-D3(BJ)": -271.9, "r²SCAN-D4": -274.4}, {"member": "ReCl5 + SiF2 → Re(SiClF2)Cl4 (ReCl5 as a triplet) (Re(SiClF2)Cl4 as a triplet)", "note": "Its own record has doubts.", "ωB97M-V": -189.6, "PW6B95-D3(BJ)": -196.9, "PBE0-D3(BJ)": -207.2, "r²SCAN-D4": -215.1}, {"member": "RhCl(CO)2 + SiF2 → Rh(SiClF2)(CO)2", "note": "Its own record has doubts.", "ωB97M-V": -219.4, "PW6B95-D3(BJ)": -225.3, "PBE0-D3(BJ)": -233.0, "r²SCAN-D4": -237.5}, {"member": "RhCl(PF3)2 + SiF2 → Rh(SiClF2)(PF3)2", "note": "Its own record has doubts.", "ωB97M-V": -209.6, "PW6B95-D3(BJ)": -216.8, "PBE0-D3(BJ)": -226.3, "r²SCAN-D4": -228.2}, {"member": "RhCl3 + SiF2 → Rh(SiClF2)Cl2 (Rh(SiClF2)Cl2 as a triplet)", "note": "Its own record has doubts.", "ωB97M-V": -305.9, "PW6B95-D3(BJ)": -309.4, "PBE0-D3(BJ)": -327.4, "r²SCAN-D4": -337.0}, {"member": "RuCl2(CO)3 + SiF2 → Ru(SiClF2)Cl(CO)3", "note": "Its own record has doubts.", "ωB97M-V": -278.6, "PW6B95-D3(BJ)": -281.8, "PBE0-D3(BJ)": -292.8, "r²SCAN-D4": -294.4}, {"member": "RuCl4 + SiF2 → Ru(SiClF2)Cl3", "note": "Its own record has doubts.", "ωB97M-V": -265.7, "PW6B95-D3(BJ)": -268.0, "PBE0-D3(BJ)": -283.2, "r²SCAN-D4": -287.1}, {"member": "ScCl3 + SiF2 → Sc(SiClF2)Cl2", "note": "Its own record has doubts. ", "ωB97M-V": -64.8, "PW6B95-D3(BJ)": -75.1, "PBE0-D3(BJ)": -85.4, "r²SCAN-D4": -89.3}, {"member": "SiCl(CH3)3 + SiF2 → CH3Si(CH3)2SiClF2", "note": "Its own record has doubts.", "ωB97M-V": -106.7, "PW6B95-D3(BJ)": -122.3, "PBE0-D3(BJ)": -139.1, "r²SCAN-D4": -142.4}, {"member": "SiCl4 + SiF2 → SiCl3SiClF2", "note": "Its own record has doubts.", "ωB97M-V": -116.3, "PW6B95-D3(BJ)": -132.1, "PBE0-D3(BJ)": -148.9, "r²SCAN-D4": -154.1}, {"member": "SiH2Cl2 + SiF2 → SiH2ClSiClF2", "note": "Its own record has doubts.", "ωB97M-V": -112.4, "PW6B95-D3(BJ)": -126.8, "PBE0-D3(BJ)": -143.8, "r²SCAN-D4": -148.8}, {"member": "SiHCl3 + SiF2 → SiHCl2SiClF2", "note": "Its own record has doubts.", "ωB97M-V": -109.5, "PW6B95-D3(BJ)": -124.5, "PBE0-D3(BJ)": -141.3, "r²SCAN-D4": -145.9}, {"member": "SnCl2 + SiF2 → Sn(SiClF2)Cl", "note": "Its own record has doubts.", "ωB97M-V": -82.6, "PW6B95-D3(BJ)": -92.0, "PBE0-D3(BJ)": -107.6, "r²SCAN-D4": -109.4}, {"member": "SnCl4 + SiF2 → Sn(SiClF2)Cl3", "note": "Its own record has doubts.", "ωB97M-V": -159.9, "PW6B95-D3(BJ)": -171.0, "PBE0-D3(BJ)": -186.3, "r²SCAN-D4": -192.8}, {"member": "Ta(CH3)3Cl2 + SiF2 → Ta(SiClF2)(CH3)3Cl", "note": "Its own record has doubts.", "ωB97M-V": -66.7, "PW6B95-D3(BJ)": -75.3, "PBE0-D3(BJ)": -89.2, "r²SCAN-D4": -89.1}, {"member": "Ti(CH3)Cl3 + SiF2 → Ti(SiClF2)(CH3)Cl2", "note": "Its own record has doubts.", "ωB97M-V": -41.2, "PW6B95-D3(BJ)": -43.5, "PBE0-D3(BJ)": -56.0, "r²SCAN-D4": -51.0}, {"member": "Ti(N(CH3)2)2Cl2 + SiF2 → Ti(N(CH3)2)2(SiClF2)Cl", "note": "Its own record has doubts.", "ωB97M-V": -68.2, "PW6B95-D3(BJ)": -76.2, "PBE0-D3(BJ)": -90.4, "r²SCAN-D4": -86.7}, {"member": "TiCl4 + SiF2 → Ti(SiClF2)Cl3", "ωB97M-V": -64.7, "PW6B95-D3(BJ)": -65.8, "PBE0-D3(BJ)": -77.8, "r²SCAN-D4": -72.5}, {"member": "TiCpCl3 + SiF2 → Ti(SiClF2)CpCl2 (Cp is cyclopentadienyl, C5H5)", "note": "Its own record has doubts.", "ωB97M-V": -105.7, "PW6B95-D3(BJ)": -107.5, "PBE0-D3(BJ)": -119.9, "r²SCAN-D4": -115.0}, {"member": "VCl4 + SiF2 → V(SiClF2)Cl3", "note": "Its own record has doubts.", "ωB97M-V": -119.3, "PW6B95-D3(BJ)": -116.4, "PBE0-D3(BJ)": -127.9, "r²SCAN-D4": -121.0}, {"member": "VOCl3 + SiF2 → VO(SiClF2)Cl2", "note": "Its own record has doubts.", "ωB97M-V": -121.4, "PW6B95-D3(BJ)": -116.2, "PBE0-D3(BJ)": -126.3, "r²SCAN-D4": -116.3}, {"member": "WCl5 + SiF2 → W(SiClF2)Cl4", "note": "Its own record has doubts.", "ωB97M-V": -142.8, "PW6B95-D3(BJ)": -150.2, "PBE0-D3(BJ)": -160.3, "r²SCAN-D4": -160.6}, {"member": "WO2Cl2 + SiF2 → WO2(SiClF2)Cl", "note": "Its own record has doubts.", "ωB97M-V": -92.6, "PW6B95-D3(BJ)": -98.6, "PBE0-D3(BJ)": -112.1, "r²SCAN-D4": -112.1}, {"member": "WOCl4 + SiF2 → WO(SiClF2)Cl3", "note": "Its own record has doubts.", "ωB97M-V": -156.1, "PW6B95-D3(BJ)": -158.6, "PBE0-D3(BJ)": -171.7, "r²SCAN-D4": -169.8}, {"member": "YCl3 + SiF2 → Y(SiClF2)Cl2", "note": "Its own record has doubts.", "ωB97M-V": -64.3, "PW6B95-D3(BJ)": -75.3, "PBE0-D3(BJ)": -84.8, "r²SCAN-D4": -87.8}, {"member": "ZnCl2 + SiF2 → Zn(SiClF2)Cl", "note": "Its own record has doubts.", "ωB97M-V": -129.0, "PW6B95-D3(BJ)": -138.0, "PBE0-D3(BJ)": -151.8, "r²SCAN-D4": -159.9}, {"member": "ZrCl4 + SiF2 → Zr(SiClF2)Cl3", "note": "Its own record has doubts.", "ωB97M-V": -19.0, "PW6B95-D3(BJ)": -31.5, "PBE0-D3(BJ)": -41.8, "r²SCAN-D4": -43.3}], "agreement": {"margin": 4.0, "all methods": {"on_each_member's_sign": {"agree": 50, "disagree": 0}, "on_each_pair's_order": {"agree": 1100, "disagree": 42, "too_close_to_tell": 83}}, "PW6B95-D3(BJ) against ωB97M-V": {"on_each_member's_sign": {"agree": 50, "disagree": 0}, "on_each_pair's_order": {"agree": 1148, "disagree": 8, "too_close_to_tell": 69}, "mean_difference": -6.8, "mean_absolute_difference_as_percent_of_the_mean_size": 5.5, "mean_absolute_difference_in_changes_between_members_as_percent_of_their_mean_size": 8.3}, "PBE0-D3(BJ) against ωB97M-V": {"on_each_member's_sign": {"agree": 50, "disagree": 0}, "on_each_pair's_order": {"agree": 1140, "disagree": 15, "too_close_to_tell": 70}, "mean_difference": -19.6, "mean_absolute_difference_as_percent_of_the_mean_size": 14.2, "mean_absolute_difference_in_changes_between_members_as_percent_of_their_mean_size": 10.4}, "r²SCAN-D4 against ωB97M-V": {"on_each_member's_sign": {"agree": 50, "disagree": 0}, "on_each_pair's_order": {"agree": 1112, "disagree": 35, "too_close_to_tell": 78}, "mean_difference": -22.4, "mean_absolute_difference_as_percent_of_the_mean_size": 16.8, "mean_absolute_difference_in_changes_between_members_as_percent_of_their_mean_size": 18.5}}}, {"quantity": "the enthalpy of the fastest path's highest saddle over the free reactants at 298 K, in kJ/mol", "methods_and_checks": ["Single points in def2-TZVPD in PySCF, on ωB97X-D3(BJ) structures (or in a few cases ωB97X-V's) that the learned potential OrbMol-v2 proposed, with harmonic thermal terms. Each is one reaction of free molecules in the gas, which was listed by rule, and the pair may react faster in another way. Against measurements on small molecules, ωB97M-V missed three of our five marks. Its reaction enthalpies are off by 7 kJ/mol on average (8%) in 27 cases with no transition metal, which passed, and by 20 (24%) in 14 with one, which missed. Its 16 rates of abstraction are off threefold on average, which passed. Its 12 other rates are off twentyfold, and their changes between like cases by 106%, which missed. The worst are its only two of transition metals: Ti(NMe2)4 with NH3 is ten million times too slow, for no known reason, and Fe(CO)4 with H2, which changes spin, 20,000 times too fast. Its 20 activation energies are off by 7 kJ/mol (42%), which missed. In that order CCSD(T), which lacks that Ti case, is off by 6%, 16%, elevenfold, eightfold and 21%. Four more cases have no calculated rate. Nearly all the rates are of silanes and germanes, and none is of Mo, W, Ru, Rh or Ir, nor of an exchange between centres, a silylation, an addition to an oxo or a transfer of O."], "members": [{"member": "BCl3 + SiF2 → BCl2SiClF2", "note": "Its own record has doubts.", "ωB97M-V": 17.8, "PW6B95-D3(BJ)": 10.9, "PBE0-D3(BJ)": 1.1, "r²SCAN-D4": 0.5}, {"member": "CoCl2 + SiF2 → Co(SiClF2)Cl (CoCl2 as a quartet) (Co(SiClF2)Cl as a quartet)", "note": "Its own record has doubts.", "ωB97M-V": -71.9, "PW6B95-D3(BJ)": -87.6, "PBE0-D3(BJ)": -100.0, "r²SCAN-D4": -106.8}, {"member": "CrO2Cl2 + SiF2 → CrO2(SiClF2)Cl", "note": "Its own record has doubts.", "ωB97M-V": 16.4, "PW6B95-D3(BJ)": 7.7, "PBE0-D3(BJ)": 3.7, "r²SCAN-D4": 2.5}, {"member": "GeCl4 + SiF2 → GeCl3SiClF2", "note": "Its own record has doubts.", "ωB97M-V": 55.8, "PW6B95-D3(BJ)": 41.9, "PBE0-D3(BJ)": 32.1, "r²SCAN-D4": 26.8}, {"member": "MoCp2Cl2 + SiF2 → Mo(SiClF2)Cp2Cl (Cp is cyclopentadienyl, C5H5)", "note": "Its own record has doubts.", "ωB97M-V": 37.2, "PW6B95-D3(BJ)": 14.8, "PBE0-D3(BJ)": 10.3, "r²SCAN-D4": 3.8}, {"member": "MoO2Cl2 + SiF2 → MoO2(SiClF2)Cl", "note": "Its own record has doubts.", "ωB97M-V": 5.8, "PW6B95-D3(BJ)": -2.1, "PBE0-D3(BJ)": -6.2, "r²SCAN-D4": -4.5}, {"member": "MoOCl3 + SiF2 → MoO(SiClF2)Cl2", "note": "Its own record has doubts.", "ωB97M-V": -105.5, "PW6B95-D3(BJ)": -112.9, "PBE0-D3(BJ)": -124.6, "r²SCAN-D4": -126.1}, {"member": "NiCl2 + SiF2 → Ni(SiClF2)Cl (NiCl2 as a triplet)", "note": "Its own record has doubts.", "ωB97M-V": -87.9, "PW6B95-D3(BJ)": -97.6, "PBE0-D3(BJ)": -111.0, "r²SCAN-D4": -115.8}, {"member": "PtCl2(CO)2 + SiF2 → Pt(SiClF2)Cl(CO)2", "note": "Its own record has doubts.", "ωB97M-V": -4.3, "PW6B95-D3(BJ)": -12.3, "PBE0-D3(BJ)": -21.5, "r²SCAN-D4": -27.4}, {"member": "RhCl(CO)2 + SiF2 → Rh(SiClF2)(CO)2", "note": "Its own record has doubts.", "ωB97M-V": -172.3, "PW6B95-D3(BJ)": -179.5, "PBE0-D3(BJ)": -189.2, "r²SCAN-D4": -200.4}, {"member": "RuCl2(CO)3 + SiF2 → Ru(SiClF2)Cl(CO)3", "note": "Its own record has doubts.", "ωB97M-V": -221.5, "PW6B95-D3(BJ)": -223.5, "PBE0-D3(BJ)": -234.5, "r²SCAN-D4": -236.3}, {"member": "SiCl(CH3)3 + SiF2 → CH3Si(CH3)2SiClF2", "note": "Its own record has doubts.", "ωB97M-V": 71.5, "PW6B95-D3(BJ)": 56.7, "PBE0-D3(BJ)": 47.0, "r²SCAN-D4": 43.3}, {"member": "SiCl4 + SiF2 → SiCl3SiClF2", "note": "Its own record has doubts.", "ωB97M-V": 76.8, "PW6B95-D3(BJ)": 60.5, "PBE0-D3(BJ)": 50.2, "r²SCAN-D4": 48.1}, {"member": "SiH2Cl2 + SiF2 → SiH2ClSiClF2", "note": "Its own record has doubts.", "ωB97M-V": 63.6, "PW6B95-D3(BJ)": 46.0, "PBE0-D3(BJ)": 34.1, "r²SCAN-D4": 29.9}, {"member": "SiHCl3 + SiF2 → SiHCl2SiClF2", "note": "Its own record has doubts.", "ωB97M-V": 70.6, "PW6B95-D3(BJ)": 54.8, "PBE0-D3(BJ)": 44.5, "r²SCAN-D4": 41.5}, {"member": "SnCl4 + SiF2 → Sn(SiClF2)Cl3", "note": "Its own record has doubts.", "ωB97M-V": 15.5, "PW6B95-D3(BJ)": 3.8, "PBE0-D3(BJ)": -5.6, "r²SCAN-D4": -11.4}, {"member": "Ti(CH3)Cl3 + SiF2 → Ti(SiClF2)(CH3)Cl2", "note": "Its own record has doubts.", "ωB97M-V": 2.1, "PW6B95-D3(BJ)": -8.2, "PBE0-D3(BJ)": -15.1, "r²SCAN-D4": -15.5}, {"member": "Ti(N(CH3)2)2Cl2 + SiF2 → Ti(N(CH3)2)2(SiClF2)Cl", "note": "Its own record has doubts.", "ωB97M-V": -17.6, "PW6B95-D3(BJ)": -30.0, "PBE0-D3(BJ)": -34.3, "r²SCAN-D4": -35.5}, {"member": "TiCpCl3 + SiF2 → Ti(SiClF2)CpCl2 (Cp is cyclopentadienyl, C5H5)", "note": "Its own record has doubts.", "ωB97M-V": 2.7, "PW6B95-D3(BJ)": -8.7, "PBE0-D3(BJ)": -9.8, "r²SCAN-D4": -7.6}, {"member": "VCl4 + SiF2 → V(SiClF2)Cl3", "note": "Its own record has doubts.", "ωB97M-V": -2.5, "PW6B95-D3(BJ)": -7.3, "PBE0-D3(BJ)": -8.6, "r²SCAN-D4": -6.1}, {"member": "VOCl3 + SiF2 → VO(SiClF2)Cl2", "note": "Its own record has doubts.", "ωB97M-V": 11.3, "PW6B95-D3(BJ)": 3.6, "PBE0-D3(BJ)": 0.8, "r²SCAN-D4": 0.6}, {"member": "WO2Cl2 + SiF2 → WO2(SiClF2)Cl", "note": "Its own record has doubts.", "ωB97M-V": 4.7, "PW6B95-D3(BJ)": -2.9, "PBE0-D3(BJ)": -8.6, "r²SCAN-D4": -6.0}, {"member": "YCl3 + SiF2 → Y(SiClF2)Cl2", "note": "Its own record has doubts.", "ωB97M-V": -17.9, "PW6B95-D3(BJ)": -29.1, "PBE0-D3(BJ)": -33.4, "r²SCAN-D4": -39.4}], "agreement": {"margin": 4.0, "all methods": {"on_each_member's_sign": {"agree": 13, "disagree": 3, "too_close_to_tell": 7}, "on_each_pair's_order": {"agree": 224, "disagree": 5, "too_close_to_tell": 24}}, "PW6B95-D3(BJ) against ωB97M-V": {"on_each_member's_sign": {"agree": 16, "disagree": 0, "too_close_to_tell": 7}, "on_each_pair's_order": {"agree": 235, "disagree": 0, "too_close_to_tell": 18}, "mean_difference": -10.9, "mean_absolute_difference_as_percent_of_the_mean_size": 21.8, "mean_absolute_difference_in_changes_between_members_as_percent_of_their_mean_size": 6.7}, "PBE0-D3(BJ) against ωB97M-V": {"on_each_member's_sign": {"agree": 14, "disagree": 3, "too_close_to_tell": 6}, "on_each_pair's_order": {"agree": 229, "disagree": 2, "too_close_to_tell": 22}, "mean_difference": -18.7, "mean_absolute_difference_as_percent_of_the_mean_size": 37.2, "mean_absolute_difference_in_changes_between_members_as_percent_of_their_mean_size": 9.4}, "r²SCAN-D4 against ωB97M-V": {"on_each_member's_sign": {"agree": 13, "disagree": 3, "too_close_to_tell": 7}, "on_each_pair's_order": {"agree": 226, "disagree": 5, "too_close_to_tell": 22}, "mean_difference": -21.4, "mean_absolute_difference_as_percent_of_the_mean_size": 42.7, "mean_absolute_difference_in_changes_between_members_as_percent_of_their_mean_size": 13.0}}}]}